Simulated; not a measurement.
{"formula": "La3GdCu2O8", "space_group": "P4mm", "property": "band gap", "method": {"name": "HSE06, without phonons or spin–orbit coupling", "program": "dft", "known_error": "In our tests on 44 magnetic insulators of 3d metals, HSE06 missed the measured gap, mostly an edge of absorption, by 0.7 eV on average, and was usually too wide."}, "notes": ["Whether the gap is direct is judged in the zone of the magnetic cell, which is twice as large as the crystal's primitive cell and folds its bands.", "HSE06 with spin–orbit coupling isn't set up here for magnets.", "The remaining notes are on the crystal's structure and ground state.", "r²SCAN can choose the wrong magnetic order, or give one to a crystal that really has none."], "caution": "The crystal's structure or ground state is in some doubt; see the notes after the results.", "values": {"band_gap_eV": 2.18, "gap_type": "indirect", "least_direct_gap_eV": 2.61, "band_gap_with_spin_orbit_eV": null}, "structure": {"cell": {"a": 3.962, "c": 12.438}, "sites": [["La", "1a", 0, 0, 0], ["La", "1a", 0, 0, 0.3019], ["La", "1b", 0.5, 0.5, 0.5097], ["Gd", "1b", 0.5, 0.5, 0.8026], ["Cu", "1a", 0, 0, 0.663], ["Cu", "1b", 0.5, 0.5, 0.1508], ["O", "2c", 0.5, 0, 0.1506], ["O", "2c", 0.5, 0, 0.4055], ["O", "2c", 0.5, 0, 0.661], ["O", "2c", 0.5, 0, 0.896]], "relaxed_in": "r²SCAN", "starting_structure": "a guess, made by putting other elements into another crystal's structure, and relaxing or resizing it with learned potentials"}, "ground_state": {"method": "r²SCAN", "program": "dft", "energy_above_hull_meV_per_atom": 6, "band_gap_eV": 0.12, "magnetic_order": "antiferromagnetic", "kind_of_order_is_decided_in_this_method": false}, "notes_on_the_results": {"notes": ["The remaining notes are on the crystal's structure and ground state.", "The magnetic order is undecided, since the states that were compared may fill their orbitals differently."]}, "run_times": {"this_property": ["HSE06 single point with band energies (28 atoms, 16 k-points, bands at 4 k-points, spin-polarised): 1.9 min on 16 vCPUs (Intel Xeon)."]}}